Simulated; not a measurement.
{"series": "The 180° wall on (010), with the tetragonal pattern reversed and the polar layers in register, which is locally Pbca, moving so that the threefold oxygens pass through the cations' plane, into the next tetrahedron along c, in ZrO₂, on its own relaxed lattice, with a defect at (0.25, 0.25, 0.25) of the non-polar parent's cell, in a supercell of 168 sites", "what_changes": "the defect", "about": "These values are gathered from the members' own records, and the series may have further members that aren't given here. A pair of members is compared in the methods that have both. The methods disagree on it if two put it in opposite orders, each by more than any stated margin, and it's otherwise too close to tell if one is within that margin. Signs are counted likewise. A percentage is null where the mean size is within the margin. Agreement between methods doesn't show that they're right.", "quantities": [{"quantity": "the defect's binding energy to the wall, in eV", "methods_and_checks": ["Plane-wave PAW DFT at 0 K in the DFT code. The structures are r²SCAN+rVV10's, and the other methods are single points on those, scaled to their own lattices. No measured binding energy was found. In cells of 1.5 to 2.25 times the area, those of 54 cases in wurtzites changed on average by 7% of their mean size (one more took another form), three in PbTiO₃ by 27% and nine in HfO₂ by 23%."], "members": [{"member": "N in place of O, with a charge of −1", "r²SCAN+rVV10": 0.01, "r²SCAN": 0.014, "PBEsol": 0.01, "LDA": 0.008, "HSE06": 0.023}, {"member": "a vacancy of O, neutral", "r²SCAN+rVV10": 0.017, "r²SCAN": 0.02, "PBEsol": 0.028, "LDA": 0.026, "HSE06": 0.02}, {"member": "a vacancy of O, with a charge of +2", "r²SCAN+rVV10": -0.002, "r²SCAN": 0.0, "PBEsol": -0.001, "LDA": -0.002, "HSE06": 0.001}], "agreement": {"margin": 0.02, "all methods": {"on_each_member's_sign": {"agree": 0, "disagree": 0, "too_close_to_tell": 3}, "on_each_pair's_order": {"agree": 0, "disagree": 0, "too_close_to_tell": 3}}, "r²SCAN against r²SCAN+rVV10": {"on_each_member's_sign": {"agree": 0, "disagree": 0, "too_close_to_tell": 3}, "on_each_pair's_order": {"agree": 0, "disagree": 0, "too_close_to_tell": 3}, "mean_difference": 0.003, "mean_absolute_difference_as_percent_of_the_mean_size": null, "mean_absolute_difference_in_changes_between_members_as_percent_of_their_mean_size": null}, "PBEsol against r²SCAN+rVV10": {"on_each_member's_sign": {"agree": 0, "disagree": 0, "too_close_to_tell": 3}, "on_each_pair's_order": {"agree": 0, "disagree": 0, "too_close_to_tell": 3}, "mean_difference": 0.004, "mean_absolute_difference_as_percent_of_the_mean_size": null, "mean_absolute_difference_in_changes_between_members_as_percent_of_their_mean_size": null}, "LDA against r²SCAN+rVV10": {"on_each_member's_sign": {"agree": 0, "disagree": 0, "too_close_to_tell": 3}, "on_each_pair's_order": {"agree": 0, "disagree": 0, "too_close_to_tell": 3}, "mean_difference": 0.00233, "mean_absolute_difference_as_percent_of_the_mean_size": null, "mean_absolute_difference_in_changes_between_members_as_percent_of_their_mean_size": null}, "HSE06 against r²SCAN+rVV10": {"on_each_member's_sign": {"agree": 0, "disagree": 0, "too_close_to_tell": 3}, "on_each_pair's_order": {"agree": 0, "disagree": 0, "too_close_to_tell": 3}, "mean_difference": 0.00633, "mean_absolute_difference_as_percent_of_the_mean_size": null, "mean_absolute_difference_in_changes_between_members_as_percent_of_their_mean_size": null}}}, {"quantity": "the barrier of the step through the defect, as the mean of its two directions, less the clean wall's, in eV", "methods_and_checks": ["Plane-wave PAW DFT at 0 K in the DFT code. The structures are r²SCAN+rVV10's, and the other methods are single points on those, scaled to their own lattices. These barriers are for a periodic cell, and none has been checked against a measurement. In AlN eight defects' effects on one changed by 100% of their mean size, on average, in a cell of twice the area."], "members": [{"member": "N in place of O, with a charge of −1", "r²SCAN+rVV10": 0.014, "r²SCAN": 0.015, "PBEsol": 0.018, "LDA": 0.017, "HSE06": 0.016}, {"member": "a vacancy of O, neutral", "r²SCAN+rVV10": 0.037, "r²SCAN": 0.041, "PBEsol": 0.031, "LDA": 0.027, "HSE06": 0.039}, {"member": "a vacancy of O, with a charge of +2", "r²SCAN+rVV10": 0.475, "r²SCAN": 0.488, "PBEsol": 0.421, "LDA": 0.414, "HSE06": 0.505}], "agreement": {"margin": 0.02, "all methods": {"on_each_member's_sign": {"agree": 2, "disagree": 0, "too_close_to_tell": 1}, "on_each_pair's_order": {"agree": 2, "disagree": 0, "too_close_to_tell": 1}}, "r²SCAN against r²SCAN+rVV10": {"on_each_member's_sign": {"agree": 2, "disagree": 0, "too_close_to_tell": 1}, "on_each_pair's_order": {"agree": 3, "disagree": 0}, "mean_difference": 0.006, "mean_absolute_difference_as_percent_of_the_mean_size": 3.4, "mean_absolute_difference_in_changes_between_members_as_percent_of_their_mean_size": 2.6}, "PBEsol against r²SCAN+rVV10": {"on_each_member's_sign": {"agree": 2, "disagree": 0, "too_close_to_tell": 1}, "on_each_pair's_order": {"agree": 2, "disagree": 0, "too_close_to_tell": 1}, "mean_difference": -0.0187, "mean_absolute_difference_as_percent_of_the_mean_size": 12.2, "mean_absolute_difference_in_changes_between_members_as_percent_of_their_mean_size": 12.6}, "LDA against r²SCAN+rVV10": {"on_each_member's_sign": {"agree": 2, "disagree": 0, "too_close_to_tell": 1}, "on_each_pair's_order": {"agree": 2, "disagree": 0, "too_close_to_tell": 1}, "mean_difference": -0.0227, "mean_absolute_difference_as_percent_of_the_mean_size": 14.1, "mean_absolute_difference_in_changes_between_members_as_percent_of_their_mean_size": 13.9}, "HSE06 against r²SCAN+rVV10": {"on_each_member's_sign": {"agree": 2, "disagree": 0, "too_close_to_tell": 1}, "on_each_pair's_order": {"agree": 3, "disagree": 0}, "mean_difference": 0.0113, "mean_absolute_difference_as_percent_of_the_mean_size": 6.5, "mean_absolute_difference_in_changes_between_members_as_percent_of_their_mean_size": 6.1}}}, {"quantity": "the highest climb to pass the defect, in the harder direction, less the clean wall's barrier, in eV", "methods_and_checks": ["Plane-wave PAW DFT at 0 K in the DFT code. The structures are r²SCAN+rVV10's, and the other methods are single points on those, scaled to their own lattices. These barriers are for a periodic cell, and none has been checked against a measurement. In AlN eight defects' effects on one changed by 100% of their mean size, on average, in a cell of twice the area."], "members": [{"member": "N in place of O, with a charge of −1", "r²SCAN+rVV10": 0.081, "r²SCAN": 0.08, "PBEsol": 0.077, "LDA": 0.083, "HSE06": 0.088}, {"member": "a vacancy of O, neutral", "r²SCAN+rVV10": 0.044, "r²SCAN": 0.05, "PBEsol": 0.043, "LDA": 0.038, "HSE06": 0.049}, {"member": "a vacancy of O, with a charge of +2", "r²SCAN+rVV10": 0.594, "r²SCAN": 0.605, "PBEsol": 0.544, "LDA": 0.567, "HSE06": 0.633}], "agreement": {"margin": 0.02, "all methods": {"on_each_member's_sign": {"agree": 3, "disagree": 0}, "on_each_pair's_order": {"agree": 3, "disagree": 0}}, "r²SCAN against r²SCAN+rVV10": {"on_each_member's_sign": {"agree": 3, "disagree": 0}, "on_each_pair's_order": {"agree": 3, "disagree": 0}, "mean_difference": 0.00533, "mean_absolute_difference_as_percent_of_the_mean_size": 2.5, "mean_absolute_difference_in_changes_between_members_as_percent_of_their_mean_size": 2.2}, "PBEsol against r²SCAN+rVV10": {"on_each_member's_sign": {"agree": 3, "disagree": 0}, "on_each_pair's_order": {"agree": 3, "disagree": 0}, "mean_difference": -0.0183, "mean_absolute_difference_as_percent_of_the_mean_size": 7.6, "mean_absolute_difference_in_changes_between_members_as_percent_of_their_mean_size": 8.9}, "LDA against r²SCAN+rVV10": {"on_each_member's_sign": {"agree": 3, "disagree": 0}, "on_each_pair's_order": {"agree": 3, "disagree": 0}, "mean_difference": -0.0103, "mean_absolute_difference_as_percent_of_the_mean_size": 4.9, "mean_absolute_difference_in_changes_between_members_as_percent_of_their_mean_size": 5.3}, "HSE06 against r²SCAN+rVV10": {"on_each_member's_sign": {"agree": 3, "disagree": 0}, "on_each_pair's_order": {"agree": 3, "disagree": 0}, "mean_difference": 0.017, "mean_absolute_difference_as_percent_of_the_mean_size": 7.1, "mean_absolute_difference_in_changes_between_members_as_percent_of_their_mean_size": 6.2}}}]}